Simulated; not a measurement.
{"series": "Adsorption of the carboxylic acids, RCOOH, on 4H-SiC(0001), with one OH on each top Si atom", "what_changes": "the group R", "about": "These values are gathered from the members' own records, and the series may have further members that aren't given here. A pair of members is compared in the methods that have both. The methods disagree on it if two put it in opposite orders, each by more than any stated margin, and it's otherwise too close to tell if one is within that margin. Signs are counted likewise. A percentage is null where the mean size is within the margin. Agreement between methods doesn't show that they're right.", "quantities": [{"quantity": "adsorption energy, in eV", "methods_and_checks": ["Plane-wave PAW DFT, with one adsorbate in a periodic slab's cell. A learned potential proposed the poses, r²SCAN+rVV10 relaxed the best, and the other functionals took its lowest structure, which they relaxed again on metals and left as it was elsewhere, so another form may be lower in them. Each value is for the lowest structure found in which the adsorbate stays whole, counted from the clean slab and the free adsorbate, and is negative for binding. A member that reacted in every start, or in effect in its lowest structure, is missing. Reactions weren't searched for and no barrier was calculated, so a member with no remark on a lower product may be only metastable too. Members can also differ in their cell, as each one's coverage shows, and unlike surfaces in their slab's thickness and in how fully they're ended."], "members": [{"member": "HCOOH", "note": "1.0 per nm²; hydrogen-bonded; its class is unchecked against measurements", "r²SCAN+rVV10": -0.63, "rev-vdW-DF2": -0.56, "RPBE-D3": -0.47, "HSE06-D3": -0.59, "ωB97M-V": -0.58}, {"member": "AcOH", "note": "1.0 per nm²; hydrogen-bonded; its class is unchecked against measurements", "r²SCAN+rVV10": -0.65, "rev-vdW-DF2": -0.58, "RPBE-D3": -0.49, "HSE06-D3": -0.61, "ωB97M-V": -0.61}, {"member": "EtCOOH", "note": "1.0 per nm²; hydrogen-bonded; its class is unchecked against measurements", "r²SCAN+rVV10": -0.68, "rev-vdW-DF2": -0.6, "RPBE-D3": -0.52, "HSE06-D3": -0.63, "ωB97M-V": -0.65}, {"member": "tBuCOOH", "note": "1.0 per nm²; hydrogen-bonded; its class is unchecked against measurements", "r²SCAN+rVV10": -0.76, "rev-vdW-DF2": -0.67, "RPBE-D3": -0.58, "HSE06-D3": -0.72, "ωB97M-V": -0.74}, {"member": "CF3COOH", "note": "1.0 per nm²; hydrogen-bonded; its class is unchecked against measurements", "r²SCAN+rVV10": -0.72, "rev-vdW-DF2": -0.63, "RPBE-D3": -0.54, "HSE06-D3": -0.66, "ωB97M-V": -0.67}], "agreement": {"margin": 0.05, "all methods": {"on_each_member's_sign": {"agree": 5, "disagree": 0}, "on_each_pair's_order": {"agree": 4, "disagree": 0, "too_close_to_tell": 6}}, "rev-vdW-DF2 against r²SCAN+rVV10": {"on_each_member's_sign": {"agree": 5, "disagree": 0}, "on_each_pair's_order": {"agree": 4, "disagree": 0, "too_close_to_tell": 6}, "mean_difference": 0.08, "mean_absolute_difference_as_percent_of_the_mean_size": 11.6, "mean_absolute_difference_in_changes_between_members_as_percent_of_their_mean_size": 18.2}, "RPBE-D3 against r²SCAN+rVV10": {"on_each_member's_sign": {"agree": 5, "disagree": 0}, "on_each_pair's_order": {"agree": 4, "disagree": 0, "too_close_to_tell": 6}, "mean_difference": 0.168, "mean_absolute_difference_as_percent_of_the_mean_size": 24.4, "mean_absolute_difference_in_changes_between_members_as_percent_of_their_mean_size": 18.2}, "HSE06-D3 against r²SCAN+rVV10": {"on_each_member's_sign": {"agree": 5, "disagree": 0}, "on_each_pair's_order": {"agree": 4, "disagree": 0, "too_close_to_tell": 6}, "mean_difference": 0.046, "mean_absolute_difference_as_percent_of_the_mean_size": 6.7, "mean_absolute_difference_in_changes_between_members_as_percent_of_their_mean_size": 15.2}, "ωB97M-V against r²SCAN+rVV10": {"on_each_member's_sign": {"agree": 5, "disagree": 0}, "on_each_pair's_order": {"agree": 5, "disagree": 0, "too_close_to_tell": 5}, "mean_difference": 0.038, "mean_absolute_difference_as_percent_of_the_mean_size": 5.5, "mean_absolute_difference_in_changes_between_members_as_percent_of_their_mean_size": 24.2}}}]}